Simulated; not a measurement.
{"title": "Electromigration barriers: the Al antisite with a vacancy in Os2Al3", "crystal": {"formula": "Os2Al3", "structure": "Os2Al3 type", "space group": "I4/mmm (139)", "r²SCAN conventional cell's edges in Å, and its angles": [3.106, 3.106, 14.172, 90.0, 90.0, 90.0]}, "method": "Plane-wave PAW DFT in our DFT code, in a periodic cell of 125 sites, at the perfect crystal's lattice at 0 K, with no spin–orbit coupling or zero-point energy. The learned potential PET-MAD proposed the starting structures, and gives none of the values. Structures and vibrations are r²SCAN's, without spin, with 0.25 eV of Gaussian smearing and k-points about 0.24 Å⁻¹ apart. Energies are single points on an interpolated mesh that is three times as fine, extrapolated from 0.15 eV of smearing to none, each with a search for lower electronic and magnetic states at 0.40 Å⁻¹. PBEsol and RPBE take those structures, scaled to their own volumes of the crystal. The smooth cutoff's middle is 540 eV in r²SCAN and 360 eV in the others. Each energy is corrected to zero pressure, by r²SCAN's stress and bulk modulus. The vibrations of form 2, form 4, form 3, the saddle of hop 6 and the saddle of hop 16 were run separately, in 53 minutes on an H100, and aren't among its listed runs.", "lab_check": "This method missed its lab check. The main method differed from the measured values of 12 energies of vacancies' formation and migration by 12% on average; 5 elements' activation energies of self-diffusion by 3% on average; 5 elements' diffusion coefficients at high temperatures by a factor of 6.9 on average (all too low); 7 tracers' activation energies in compounds by 27% on average (5 too high); and 4 tracers' diffusion coefficients in compounds by a factor of 110 on average (all too low). Those are in Al, Co, Cu, Mo, MoSi2, Ni2Si, Ni3Al, NiAl, TiAl and W, and we found no firm value for Ru, Rh or Ir. Only the compounds' tracers were outside our limits. Compounds were taken as exactly stoichiometric, though a slight excess of one element can move their energies by more than these misses.", "our_tests": "In r²SCAN, in five or six crystals of high symmetry, cells of over twice the size moved 24 single defects' formation energies by 2% on average (0.13 eV at most), and 10 vacancies' barriers by 2% (0.08 eV). One of those cells' 9 searches for an interstitial missed its lowest form, by 0.2 eV. Denser k-points moved such energies by under 1% on average, and prefactors by up to threefold. A second search, on another potential, repeated 20 of 20 defects' barriers, and VASP's single points differed on 13 by under 1% on average (0.04 eV at most). A search can still miss a lower form or route. ", "about": "As this defect travels it carries 1 Al atom with it and 2 Os atoms the other way. A migration barrier is the highest saddle of the lowest route found on which the defect advances without end, over the lowest form that has the same atoms, which needn't lie on that route. How much it carries depends on its number too, so the activation energy adds its formation energy, with atoms taken from or given to the bulk. That is an effective energy at 300 °C, with the chemical potentials that the bulk's single defects set at the exact composition. Rates are from classical harmonic transition-state theory, with the forms in equilibrium with each other, and are poor for barriers under about 0.15 eV. All methods use r²SCAN's vibrations of all the free atoms, in which any mode under 1.0 THz counts as that, but for a saddle's unstable one. Diffusion is that of a walk on the listed hops. A hop with no prefactor of its own takes that of r²SCAN's limiting one, and a form with no vibrations of its own takes the entropy of r²SCAN's lowest. The walk's count of parallel paths can be threefold off. The temperatures stand for a working chip, an accelerated test and the hottest step in making its wiring, at zero pressure. The current's force isn't calculated here. Lengths are in Å, volumes in Å³, charges in e and moments in μB. Bader charges are rough, and are left out where the program found their basins unstable.", "search": {"about": "The potential tried hops of near atoms of either element into an empty site, and of two in a chain where one alone fell back. The defect had to stay within about 5 Å across, with at most three further misplaced atoms or empty sites. It sought no saddle over 7 eV. r²SCAN screened the likely hops by single points, and refined the lowest routes by climbing-image elastic bands.", "on the potential": {"forms": 291, "elastic bands": 1284}, "in r²SCAN": {"single points": 63, "relaxations": 15, "elastic bands": 16}}, "effective formation energy of its lowest form, eV": {"r²SCAN": 2.87, "PBEsol": 2.91, "RPBE": 2.61, "spread": "0.30 eV, or 11% of their mean size"}, "binding energy of form 1 against its parts far apart (Os vacancy and Al on Os's site), in eV, positive if bound": {"r²SCAN": 0.32, "PBEsol": 0.3, "RPBE": 0.29}, "supercell": [[7.7646, -7.7646, 7.086], [7.7646, 7.7646, 7.086], [-7.7646, 7.7646, 7.086]], "perfect crystal, in r²SCAN": {"Al": {"mean Bader charge": 2.17, "mean Bader volume": 4.63}, "Os": {"mean Bader charge": -3.26, "mean Bader volume": 27.2}}, "forms, with energies over each method's lowest": [{"form": 1, "energy, eV": {"r²SCAN": 0.0, "PBEsol": 0.0, "RPBE": 0.04}, "in r²SCAN": {"parts": [{"part": "Os vacancy", "neighbours": {"Al": "4 at 2.42, 2 at 2.73, 2 at 2.76, 1 at 2.95, 1 at 3.29", "Os": "1 at 3.04, 2 at 3.08, 1 at 3.11"}, "neighbours in the perfect cell": {"Al": "4 at 2.53, 4 at 2.67, 1 at 2.80", "Os": "1 at 3.03, 4 at 3.11"}, "neighbours' mean Bader charges": {"Al": 1.81, "Os": -3.58}}, {"part": "Al on Os's site", "neighbours": {"Al": "4 at 2.65, 2 at 2.74, 2 at 2.82, 1 at 3.11", "Os": "1 at 2.68, 1 at 2.83, 2 at 3.02"}, "Bader charge": 0.99, "Bader volume": 10.8}], "the parts' distances from each other, from an antisite's lattice site": [3.11], "structure": {"elements, in order": "Al76Os48", "positions": [[4.6436, -4.6587, 7.0469], [4.7048, -4.6588, 9.7469], [4.6423, -4.6587, 4.3316], [7.7785, -4.6588, 7.021], [7.739, -4.6588, 9.7068], [0.0107, 3.1058, 11.3751], [0.003, -0.0071, -0.0176], [-0.0071, 0.0374, 2.7844], [-0.0085, 0.0041, 11.3845], [1.5602, -1.546, 7.0855], [1.5342, -1.539, 9.8503], [1.5395, -1.5435, 4.3069], [4.652, -1.5354, 7.0649], [4.7047, -1.5904, 9.8647], [4.6455, -1.5337, 4.3031], [7.7677, -1.5459, 7.0685], [7.7574, -1.5903, 9.8704], [-0.0084, 6.2075, 11.3845], [-1.5017, 1.4391, 7.1759], [-1.5807, 1.5519, 9.8639], [-1.4673, 1.6335, 4.3376], [1.5871, 1.5129, 7.1172], [1.5826, 1.5321, 9.8774], [1.4927, 1.628, 4.3856], [4.6654, 1.5226, 7.0985], [4.6647, 1.5524, 9.8618], [4.6603, 1.5699, 4.3194], [7.7711, 1.535, 7.0954], [7.7566, 1.5548, 9.8691], [0.0143, 9.3326, 11.4031], [-4.7762, 4.7939, 7.1565], [-4.6564, 4.6594, 9.8606], [-4.7152, 4.7266, 4.2415], [-1.5016, 4.7726, 7.1759], [-1.5806, 4.6598, 9.864], [-1.4675, 4.5782, 4.3376], [1.5872, 4.6989, 7.1172], [1.5826, 4.6795, 9.8774], [1.493, 4.5839, 4.3855], [3.1031, 3.1058, 14.1682], [3.0805, 3.1058, 16.9543], [3.1176, 3.1058, 11.3956], [4.6654, 4.689, 7.0986], [4.6647, 4.6592, 9.8618], [4.6603, 4.6417, 4.3193], [6.2095, 3.1058, 14.1801], [6.2171, 3.1058, 16.9434], [6.2089, 3.1058, 11.4081], [7.7711, 4.6767, 7.0954], [7.7566, 4.6568, 9.8692], [0.0141, 12.4083, 11.4032], [9.3211, 3.1059, 14.1668], [9.3217, 3.1058, 16.9273], [9.3115, 3.1058, 11.3964], [-4.6637, 7.7623, 7.0892], [-4.6863, 7.8053, 9.8903], [3.1365, -0.0248, 11.3927], [-1.5586, 7.7673, 7.1013], [-1.5538, 7.7805, 9.8727], [6.2105, -0.0136, 11.4042], [1.5603, 7.7576, 7.0856], [1.5344, 7.7507, 9.8503], [9.3041, -0.0096, 11.3929], [3.1009, 6.2138, 14.1751], [3.0783, 6.1711, 16.9763], [3.1366, 6.2364, 11.3927], [4.6521, 7.7471, 7.0649], [4.7048, 7.8021, 9.8647], [12.4101, -0.0191, 11.3891], [6.206, 6.2089, 14.1872], [6.2107, 6.1957, 16.9587], [6.2105, 6.2252, 11.404], [2.9885, 9.1824, 14.2425], [3.1081, 9.3169, 16.9466], [3.0496, 9.2497, 11.3276], [-3.2819, 3.1059, 5.7642], [-3.0999, 3.1058, 8.4379], [0.01, 3.1058, 8.6087], [-0.0124, 0.0264, 5.5879], [0.0082, -0.0025, 8.6213], [1.5517, -1.5456, 12.6512], [1.531, -1.5238, 1.5512], [4.6762, -1.6521, 12.6531], [-3.1203, 6.2307, 8.6099], [7.7522, -1.5796, 12.6739], [0.0084, 6.2142, 8.6213], [-1.5588, 1.5546, 12.623], [-1.5515, 1.5449, 1.4372], [1.5656, 1.5452, 12.6335], [1.5454, 1.5579, 1.4864], [4.6606, 1.541, 12.6645], [-3.1144, 9.3219, 8.6072], [7.7606, 1.5495, 12.6611], [0.0035, 9.3187, 8.5959], [3.0972, -3.1004, 5.5622], [3.114, -3.1033, 8.6045], [-1.5587, 4.6571, 12.623], [6.2131, -3.0979, 8.5233], [1.5656, 4.6664, 12.6336], [9.31, -3.1109, 8.5725], [3.1068, 3.1058, 5.606], [3.0941, 3.1058, 8.5903], [4.6606, 4.6706, 12.6644], [4.6501, 4.6543, 15.6932], [-1.5252, 10.8704, 12.6784], [6.2154, 3.1058, 8.593], [7.7605, 4.662, 12.661], [7.768, 4.6576, 15.6819], [1.6613, 10.8705, 12.6498], [9.3257, 3.1058, 8.593], [3.0883, 0.0176, 5.5645], [3.1255, -0.0204, 8.618], [-1.5486, 7.7737, 12.6502], [6.2168, -0.0133, 8.6129], [1.5519, 7.7573, 12.6511], [9.2956, -0.0292, 8.6372], [10.8529, -1.5704, 12.6505], [3.1256, 6.232, 8.618], [4.6763, 7.8637, 12.6532], [4.6441, 7.7456, 15.6959], [6.2158, 6.2026, 19.7361], [6.2169, 6.2249, 8.613], [10.8618, 1.5475, 12.6482], [3.1141, 9.3151, 8.6044]]}}}, {"form": 2, "energy, eV": {"r²SCAN": 0.03, "PBEsol": 0.02, "RPBE": 0.0}, "in r²SCAN": {"parts": ["Os vacancy", "Al on Os's site", "Al on Os's site", {"part": "Os on Al's site", "site's multiplicity and symmetry": "4, 4mm"}], "the parts' distances from each other, from an antisite's lattice site": [3.11, 4.39, 2.53, 3.11, 2.53, 2.53], "its vibrations' entropy over form 1's, with thermal expansion, in k": -2.3, "its share of these defects at 300 °C": 0.09}}, {"form": 3, "energy, eV": {"r²SCAN": 0.03, "PBEsol": 0.04, "RPBE": 0.1}, "in r²SCAN": {"parts": ["Os vacancy", "Al on Os's site"], "the parts' distances from each other, from an antisite's lattice site": [3.03], "its vibrations' entropy over form 1's, with thermal expansion, in k": 0.4, "its share of these defects at 300 °C": 0.14}}, {"form": 4, "energy, eV": {"r²SCAN": 0.16, "PBEsol": 0.02, "RPBE": 0.01}, "in r²SCAN": {"parts": ["Os vacancy", "Al on Os's site", "Al on Os's site", {"part": "Os on Al's site", "site's multiplicity and symmetry": "4, 4mm"}], "the parts' distances from each other, from an antisite's lattice site": [4.62, 4.62, 2.8, 3.11, 2.53, 2.53], "its vibrations' entropy over form 1's, with thermal expansion, in k": 0.1, "its share of these defects at 300 °C": 0.03}}, {"form": 5, "energy, eV": {"r²SCAN": 0.22, "PBEsol": 0.18, "RPBE": 0.22}, "in r²SCAN": {"parts": ["Os vacancy", "Al on Os's site"], "the parts' distances from each other, from an antisite's lattice site": [4.62]}}, {"form": 6, "energy, eV": {"r²SCAN": 0.43, "PBEsol": 0.36, "RPBE": 0.41}, "in r²SCAN": {"parts": ["Os vacancy", "Al on Os's site"], "the parts' distances from each other, from an antisite's lattice site": [4.34]}}, {"form": 7, "energy, eV": {"r²SCAN": 0.83, "PBEsol": 0.76, "RPBE": 0.78}, "in r²SCAN": {"parts": [{"part": "Al vacancy", "site's multiplicity and symmetry": "4, 4mm"}, "Al on Os's site", "Al on Os's site"], "the parts' distances from each other, from an antisite's lattice site": [2.53, 2.53, 3.11]}}, {"form": 8, "energy, eV": {"r²SCAN": 0.94, "PBEsol": 0.92, "RPBE": 0.92}, "in r²SCAN": {"parts": [{"part": "Al vacancy", "site's multiplicity and symmetry": "4, 4mm"}, "Al on Os's site", "Al on Os's site"], "the parts' distances from each other, from an antisite's lattice site": [2.53, 2.8, 4.62]}}, {"form": 9, "energy, eV": {"r²SCAN": 1.17, "PBEsol": 1.03, "RPBE": 1.01}, "in r²SCAN": {"parts": ["Os vacancy", "Al on Os's site", "Al on Os's site", {"part": "Os on Al's site", "site's multiplicity and symmetry": "4, 4mm"}], "the parts' distances from each other, from an antisite's lattice site": [3.11, 4.62, 2.53, 4.62, 2.53, 2.8]}}, {"form": 10, "energy, eV": {"r²SCAN": 1.35, "PBEsol": 1.3, "RPBE": 1.26}, "in r²SCAN": {"parts": [{"part": "Al vacancy", "site's multiplicity and symmetry": "4, 4mm"}, "Al on Os's site", "Al on Os's site"], "the parts' distances from each other, from an antisite's lattice site": [2.8, 4.18, 3.11]}}, {"form": 11, "energy, eV": {"r²SCAN": 1.5, "PBEsol": 1.42, "RPBE": 1.36}, "in r²SCAN": {"parts": [{"part": "Al vacancy", "site's multiplicity and symmetry": "4, 4mm"}, "Al on Os's site", "Al on Os's site", "Al on Os's site", {"part": "Os on Al's site", "site's multiplicity and symmetry": "4, 4mm"}], "the parts' distances from each other, from an antisite's lattice site": [2.53, 4.18, 2.8, 2.68, 4.62, 4.62, 2.8, 3.11, 2.53, 2.53]}}, {"form": 12, "energy, eV": {"r²SCAN": 1.61, "PBEsol": 1.45, "RPBE": 1.42}, "in r²SCAN": {"parts": [{"part": "Al vacancy", "site's multiplicity and symmetry": "4, 4mm"}, "Al on Os's site", "Al on Os's site", "Al on Os's site", {"part": "Os on Al's site", "site's multiplicity and symmetry": "4, 4mm"}], "the parts' distances from each other, from an antisite's lattice site": [2.53, 4.18, 2.53, 3.11, 4.62, 3.11, 2.53, 4.62, 2.8, 2.53]}}, {"form": 13, "energy, eV": {"r²SCAN": 1.78, "PBEsol": 1.6, "RPBE": 1.53}, "in r²SCAN": {"parts": ["Os vacancy", "Al on Os's site", "Al on Os's site", {"part": "Os on Al's site", "site's multiplicity and symmetry": "4, 4mm"}], "the parts' distances from each other, from an antisite's lattice site": [4.62, 4.62, 2.53, 3.11, 2.8, 4.18]}}, {"form": 14, "energy, eV": {"r²SCAN": 2.27, "PBEsol": 2.11, "RPBE": 2.06}, "in r²SCAN": {"parts": [{"part": "Al vacancy", "site's multiplicity and symmetry": "4, 4mm"}, "Al on Os's site", "Al on Os's site", "Al on Os's site", {"part": "Os on Al's site", "site's multiplicity and symmetry": "4, 4mm"}], "the parts' distances from each other, from an antisite's lattice site": [2.8, 2.53, 2.53, 2.68, 4.62, 4.62, 2.53, 3.11, 2.8, 4.18]}}], "hops, with energies likewise": [{"hop": 1, "from form": 5, "to form": 8, "moves": ["Al goes 1.91 Å, from Al's site to Os's site"], "saddle, eV": {"r²SCAN": 0.94, "PBEsol": 0.88, "RPBE": 0.88}}, {"hop": 2, "from form": 7, "to form": 1, "moves": ["Al goes 2.41 Å, from Os's site to Al's site"], "saddle, eV": {"r²SCAN": 1.16, "PBEsol": 1.0, "RPBE": 1.0}}, {"hop": 3, "from form": 2, "to form": 2, "moves": ["Al goes 2.57 Å, from Al's site to Os's site", "Al goes 2.57 Å, from Os's site to Al's site"], "saddle, eV": {"r²SCAN": 1.45, "PBEsol": 1.15, "RPBE": 1.07}}, {"hop": 4, "from form": 9, "to form": 12, "moves": ["Al goes 2.13 Å, from Al's site to Os's site"], "saddle, eV": {"r²SCAN": 1.94, "PBEsol": 1.71, "RPBE": 1.66}}, {"hop": 5, "from form": 6, "to form": 6, "moves": ["Al goes 2.6 Å, from Al's site to Os's site", "Al goes 2.6 Å, from Os's site to Al's site"], "saddle, eV": {"r²SCAN": 1.93, "PBEsol": 1.67, "RPBE": 1.63}}, {"hop": 6, "from form": 5, "to form": 5, "moves": ["Al goes 2.56 Å, from Al's site to Al's site", "Al goes 2.52 Å, from Os's site to Al's site", "Al goes 2.52 Å, from Al's site to Os's site"], "saddle, eV": {"r²SCAN": 2.2, "PBEsol": 1.98, "RPBE": 1.95}, "r²SCAN Vineyard prefactor from form 1, THz": 120.0}, {"hop": 7, "from form": 8, "to form": 9, "moves": ["Os goes 2.23 Å, from Os's site to Al's site"], "saddle, eV": {"r²SCAN": 2.28, "PBEsol": 2.14, "RPBE": 2.05}, "r²SCAN Vineyard prefactor from form 1, THz": 1.3}, {"hop": 8, "from form": 14, "to form": 11, "moves": ["Os goes 1.59 Å"], "saddle, eV": {"r²SCAN": 2.43, "PBEsol": 2.28, "RPBE": 2.21}}, {"hop": 9, "from form": 13, "to form": 10, "moves": ["Os goes 2.16 Å, from Al's site to Os's site"], "saddle, eV": {"r²SCAN": 2.47, "PBEsol": 2.29, "RPBE": 2.17}}, {"hop": 10, "from form": 5, "to form": 8, "moves": ["Al goes 2.68 Å, from Al's site to Al's site", "Al goes 2.56 Å, from Al's site to Os's site"], "saddle, eV": {"r²SCAN": 2.46, "PBEsol": 2.29, "RPBE": 2.25}}, {"hop": 11, "from form": 11, "to form": 9, "moves": ["Al goes 2.66 Å, from Al's site to Al's site", "Al goes 2.32 Å, from Os's site to Al's site"], "saddle, eV": {"r²SCAN": 2.47, "PBEsol": 2.26, "RPBE": 2.17}}, {"hop": 12, "from form": 7, "to form": 2, "moves": ["Os goes 2.46 Å, from Os's site to Al's site"], "saddle, eV": {"r²SCAN": 2.43, "PBEsol": 2.23, "RPBE": 2.12}, "r²SCAN Vineyard prefactor from form 1, THz": 0.89}, {"hop": 13, "from form": 8, "to form": 8, "moves": ["Al goes 2.74 Å, from Al's site to Al's site"], "saddle, eV": {"r²SCAN": 2.54, "PBEsol": 2.42, "RPBE": 2.37}}, {"hop": 14, "from form": 10, "to form": 1, "moves": ["Al goes 2.75 Å, from Al's site to Al's site", "Al goes 2.47 Å, from Os's site to Al's site"], "saddle, eV": {"r²SCAN": 2.64, "PBEsol": 2.46, "RPBE": 2.4}}, {"hop": 15, "from form": 14, "to form": 13, "moves": ["Al goes 2.7 Å, from Al's site to Al's site", "Al goes 2.49 Å, from Os's site to Al's site"], "saddle, eV": {"r²SCAN": 2.99, "PBEsol": 2.79, "RPBE": 2.69}, "r²SCAN Vineyard prefactor from form 1, THz": 6.4}, {"hop": 16, "from form": 1, "to form": 6, "moves": ["Os goes 3.06 Å along about ⟨001⟩, from Os's site to Os's site"], "saddle, eV": {"r²SCAN": 2.91, "PBEsol": 2.83, "RPBE": 2.7}, "r²SCAN Vineyard prefactor from form 1, THz": 0.54}], "directions": {"in the basal plane": {"the hops in one period of r²SCAN's route, each in some orientation and sense": [7, 4, 4, 7, 1, 6, 1, 7, 4, 4, 7, 1, 6, 1], "limiting hop": {"r²SCAN": 7, "PBEsol": 7, "RPBE": 7}, "migration barrier, eV": {"r²SCAN": 2.28, "PBEsol": 2.14, "RPBE": 2.05, "spread": "0.23 eV, or 11% of their mean size"}, "form 1 isn't on this route, whose barrier from its own lowest form is, in eV": {"r²SCAN": 2.06, "PBEsol": 1.96, "RPBE": 1.83}, "activation energy, with its formation, eV": {"r²SCAN": 5.15, "PBEsol": 5.05, "RPBE": 4.66, "spread": "0.49 eV, or 10% of their mean size"}, "r²SCAN migration volume": -0.6, "rates": {"r²SCAN unstable mode, i THz": 2.2, "r²SCAN Vineyard prefactor from form 1, in the fixed cell, THz": 1.3, "prefactor with thermal expansion, as used, THz": 1.0, "prefactor in a method with another limiting hop or lowest form, from r²SCAN's vibrations of those, with thermal expansion, as used, THz": {"RPBE": 9.8}, "log10 of the passages over one such saddle each way, per second, over the number of defects in the lowest form": {"100 °C": {"r²SCAN": -18.7, "PBEsol": -16.9, "RPBE": -14.7, "spread": 4.0}, "300 °C": {"r²SCAN": -8.0, "PBEsol": -6.8, "RPBE": -5.0, "spread": 3.0}, "400 °C": {"r²SCAN": -5.0, "PBEsol": -4.0, "RPBE": -2.4, "spread": 2.6}}}, "log10 of the defect's own diffusion coefficient at 300 °C, in cm²/s": {"r²SCAN": -24.3, "PBEsol": -23.1, "RPBE": -22.1}, "limiting saddle, in r²SCAN": {"moving atoms": [{"element": "Os", "off the straight line": 0.06, "neighbours": {"Al": "1 at 2.51, 2 at 2.52, 1 at 2.57, 1 at 2.62, 2 at 3.13", "Os": "1 at 2.60"}, "Bader charge": -2.94, "Bader volume": 30.5}], "structure": {"elements, in order": "Al76Os48", "positions": [[4.654, -4.5504, 6.9127], [6.2754, -6.142, 8.4052], [4.6802, -4.6475, 4.3071], [7.861, -4.5329, 7.0127], [7.8074, -4.5925, 9.9085], [0.0119, 3.1091, 11.3864], [0.0984, -0.1115, -0.0715], [0.0006, -0.0333, 2.8345], [0.0149, -0.0179, 11.3846], [1.5376, -1.5455, 7.0765], [1.58, -1.5788, 9.8599], [1.5357, -1.5401, 4.3123], [4.6512, -1.5286, 7.0572], [4.6512, -1.5579, 9.8319], [4.6538, -1.5251, 4.2941], [7.7621, -1.5603, 7.0847], [7.7283, -1.5853, 9.8536], [0.0524, 6.2743, 11.3629], [-1.4748, 1.4615, 7.1662], [-1.5392, 1.5536, 9.8522], [-1.7329, 1.6068, 4.3198], [1.5335, 1.5428, 7.0846], [1.5688, 1.553, 9.8651], [1.5236, 1.5725, 4.325], [4.6497, 1.5386, 7.0827], [4.6576, 1.544, 9.8486], [4.6503, 1.5617, 4.3221], [7.776, 1.5349, 7.0923], [7.7419, 1.5464, 9.8748], [0.018, 9.3229, 11.4057], [-4.7818, 4.7699, 7.1778], [-4.6606, 4.6641, 9.8816], [-4.6321, 4.5784, 4.2145], [-1.4199, 4.7963, 7.1854], [-1.5323, 4.6889, 9.8772], [-1.5972, 4.6382, 4.2172], [1.531, 4.6751, 7.0851], [1.5715, 4.6653, 9.8697], [1.5567, 4.6673, 4.3277], [3.0858, 3.1108, 14.1705], [3.0862, 3.0929, 16.944], [3.1196, 3.0994, 11.397], [4.6623, 4.6655, 7.0758], [4.6643, 4.6619, 9.8542], [4.6529, 4.6444, 4.3139], [6.214, 3.1313, 14.1673], [6.2078, 3.0982, 16.9494], [6.1982, 3.0953, 11.4051], [7.7811, 4.6617, 7.0813], [7.736, 4.6576, 9.8734], [0.0182, 12.3907, 11.3865], [9.2817, 3.1506, 14.1459], [9.3168, 3.0557, 16.9203], [9.2925, 3.1118, 11.3905], [-4.678, 7.7487, 7.0831], [-4.6783, 7.7961, 9.8661], [3.1254, -0.013, 11.3968], [-1.5488, 7.735, 7.078], [-1.5561, 7.7906, 9.8689], [6.1908, -0.0195, 11.3995], [1.4851, 7.7104, 7.0294], [1.6681, 7.9012, 9.8209], [9.2941, -0.0138, 11.3834], [3.0799, 6.2039, 14.1947], [3.1077, 6.2077, 16.9681], [3.1046, 6.2255, 11.4052], [4.6182, 7.7067, 7.0372], [4.6556, 7.6765, 9.8849], [12.4407, -0.0044, 11.4014], [6.2345, 6.1902, 14.1974], [6.2175, 6.1882, 16.9661], [6.1855, 6.201, 11.4199], [3.0255, 9.2313, 14.269], [3.1011, 9.319, 16.9685], [3.2043, 9.3492, 11.4903], [-3.0901, 3.2227, 5.9514], [-3.1, 3.1174, 8.5428], [-0.1417, 3.1025, 5.5386], [0.0109, 3.1116, 8.5998], [-0.0621, 0.0396, 5.5286], [0.0192, -0.0224, 8.6229], [1.5894, -1.5937, 12.6114], [1.5248, -1.5321, 1.549], [4.6486, -1.6883, 12.6425], [-3.1102, 6.23, 8.6066], [7.7319, -1.5822, 12.6249], [0.0495, 6.2658, 8.6389], [-1.5301, 1.547, 12.7471], [1.5547, 1.5478, 12.6589], [1.44, 1.5586, 1.5249], [4.6576, 1.5286, 12.678], [-3.1265, 9.3196, 8.5814], [7.7654, 1.5463, 12.6715], [-0.0017, 9.3236, 8.5803], [3.0862, -3.0807, 5.5472], [3.1556, -3.1551, 8.5893], [-1.5321, 4.6916, 12.6274], [6.1176, -3.2593, 8.6222], [1.57, 4.6838, 12.6305], [9.3065, -3.1033, 8.6064], [3.078, 3.1073, 5.5878], [3.1077, 3.1134, 8.59], [4.6514, 4.6578, 12.6683], [4.6501, 4.6536, 15.6934], [-1.5438, 10.8648, 12.6697], [6.2087, 3.0979, 8.5853], [7.7488, 4.6699, 12.6473], [7.7874, 4.6415, 15.6921], [1.6345, 10.8713, 12.6816], [9.3073, 3.1057, 8.6222], [3.0851, 0.0123, 5.5625], [3.1027, -0.0097, 8.5933], [-1.5427, 7.7694, 12.6543], [6.2082, -0.0265, 8.5919], [1.59, 7.797, 12.6563], [9.2939, -0.0181, 8.64], [10.8623, -1.5471, 12.6625], [3.12, 6.246, 8.5907], [4.6625, 7.765, 12.7402], [4.6605, 7.7648, 15.721], [6.224, 6.197, 19.7397], [6.2189, 6.2508, 8.5806], [10.8714, 1.5643, 12.6759], [3.9313, 9.9621, 9.1593]]}}}, "along c": {"the hops in one period of r²SCAN's route, each in some orientation and sense": [15, 9, 14, 16, 5, 16, 14, 9, 15, 8, 11, 7, 13, 7, 11, 8], "limiting hop": {"r²SCAN": 15, "PBEsol": 16, "RPBE": 16}, "migration barrier, eV": {"r²SCAN": 2.99, "PBEsol": 2.83, "RPBE": 2.7, "spread": "0.29 eV, or 10% of their mean size"}, "activation energy, with its formation, eV": {"r²SCAN": 5.87, "PBEsol": 5.73, "RPBE": 5.31, "spread": "0.56 eV, or 10% of their mean size"}, "r²SCAN migration volume": -1.1, "rates": {"r²SCAN unstable mode, i THz": 1.6, "r²SCAN Vineyard prefactor from form 1, in the fixed cell, THz": 6.4, "prefactor with thermal expansion, as used, THz": 4.1, "prefactor in a method with another limiting hop or lowest form, from r²SCAN's vibrations of those, with thermal expansion, as used, THz": {"PBEsol": 1.4, "RPBE": 14.0}, "log10 of the passages over one such saddle each way, per second, over the number of defects in the lowest form": {"100 °C": {"r²SCAN": -27.8, "PBEsol": -26.0, "RPBE": -23.3, "spread": 4.5}, "300 °C": {"r²SCAN": -13.7, "PBEsol": -12.7, "RPBE": -10.6, "spread": 3.1}, "400 °C": {"r²SCAN": -9.8, "PBEsol": -9.0, "RPBE": -7.1, "spread": 2.7}}}, "log10 of the defect's own diffusion coefficient at 300 °C, in cm²/s": {"r²SCAN": -28.7, "PBEsol": -28.0, "RPBE": -26.7}, "limiting saddle, in r²SCAN": {"moving atoms": [{"element": "Al", "off the straight line": 0.06, "neighbours": {"Os": "1 at 2.39, 1 at 2.50, 1 at 2.75", "Al": "2 at 2.59, 3 at 2.62, 1 at 3.11"}, "Bader charge": 2.02, "Bader volume": 5.8}, {"element": "Al", "off the straight line": 0.04, "neighbours": {"Al": "1 at 2.59, 1 at 2.62, 2 at 2.66, 1 at 2.68, 1 at 2.71, 1 at 2.79", "Os": "1 at 2.60, 1 at 2.65, 1 at 2.78, 1 at 2.83, 2 at 3.23"}, "Bader charge": 1.73, "Bader volume": 6.8}], "structure": {"elements, in order": "Al76Os48", "positions": [[4.5578, -4.5626, 7.0259], [4.7203, -4.6104, 9.781], [4.6561, -4.6596, 4.342], [7.8341, -4.6243, 7.0354], [6.0904, -6.3712, 8.3305], [-0.0048, 3.0903, 11.4305], [0.1072, -0.0971, -0.0591], [0.0532, 0.032, 2.7804], [-0.0074, 0.0126, 11.3952], [1.5324, -1.5313, 7.0711], [1.5274, -1.5538, 9.855], [1.5164, -1.5229, 4.303], [4.6458, -1.5567, 7.0732], [4.7061, -1.5898, 9.8456], [4.6596, -1.5598, 4.2972], [7.7807, -1.5604, 7.0732], [7.7468, -1.5381, 9.8712], [-0.0189, 6.1976, 11.3843], [-1.6035, 1.3895, 7.2165], [-1.5652, 1.5658, 9.8464], [0.0412, 2.9466, 5.7297], [1.6732, 1.4334, 7.1447], [1.5527, 1.551, 9.8686], [1.6681, 1.5802, 4.2386], [4.6406, 1.5323, 7.088], [4.6672, 1.5464, 9.8673], [4.6614, 1.5705, 4.3216], [7.7729, 1.5285, 7.0854], [7.7263, 1.5602, 9.8722], [0.0176, 9.3143, 11.4021], [-4.7791, 4.7632, 7.1545], [-4.6741, 4.6533, 9.8771], [-4.7109, 4.6966, 4.2372], [-1.55, 4.7831, 7.1701], [-1.5578, 4.6251, 9.8532], [-1.4739, 4.6573, 4.2859], [1.637, 4.7455, 7.1495], [1.5579, 4.6574, 9.8716], [1.4661, 4.5611, 4.2233], [3.0941, 3.1232, 14.163], [3.152, 3.1173, 16.9229], [3.1115, 3.1002, 11.3872], [4.65, 4.6751, 7.0866], [4.6534, 4.6724, 9.8423], [4.6733, 4.6343, 4.3145], [6.2066, 3.1236, 14.165], [6.2221, 3.0913, 16.9352], [6.1917, 3.126, 11.4088], [7.7401, 4.7004, 7.108], [7.6993, 4.7073, 9.8574], [0.0204, 12.3737, 11.3949], [9.3459, 3.0895, 14.1831], [9.3587, 3.0523, 16.9216], [9.2728, 3.1261, 11.3905], [-4.6635, 7.748, 7.0793], [-4.6446, 7.7685, 9.8393], [3.1242, -0.0238, 11.3784], [-1.5592, 7.7466, 7.0871], [-1.5569, 7.7751, 9.8681], [6.2052, -0.0153, 11.4181], [1.5625, 7.7542, 7.0823], [1.5434, 7.7346, 9.8296], [9.2926, 0.0077, 11.3899], [3.024, 6.1502, 14.2214], [3.0559, 6.1503, 16.9753], [3.1843, 6.2849, 11.3387], [4.5044, 7.6173, 6.9791], [5.6117, 8.7117, 10.8707], [12.4023, -0.0215, 11.3744], [6.227, 6.207, 14.1908], [6.2243, 6.1815, 16.9707], [6.1251, 6.2367, 11.3928], [2.9447, 9.1992, 14.2789], [3.0822, 9.3312, 16.9775], [3.0732, 9.1668, 11.3229], [-3.2932, 3.0425, 5.7773], [-3.1336, 3.0948, 8.489], [-0.4218, 2.6352, 3.1487], [-0.0074, 3.086, 8.4604], [-0.0997, 0.2193, 5.4555], [-0.0006, -0.0122, 8.6017], [1.5628, -1.5791, 12.631], [1.5269, -1.5325, 1.5397], [4.6703, -1.6639, 12.6385], [-3.1226, 6.2091, 8.605], [7.7682, -1.5974, 12.6678], [-0.01, 6.2098, 8.6103], [-1.568, 1.5345, 12.7734], [1.5698, 1.5324, 12.6642], [1.5404, 1.6036, 1.499], [4.6574, 1.534, 12.6577], [-3.0973, 9.311, 8.5725], [7.7523, 1.5643, 12.6721], [0.0164, 9.3071, 8.5867], [3.0644, -3.0834, 5.5528], [3.1225, -3.1171, 8.6159], [-1.5674, 4.6571, 12.6734], [6.2921, -3.1525, 8.5654], [1.5653, 4.6651, 12.6271], [9.2095, -3.2127, 8.6786], [3.0575, 3.1194, 5.5908], [3.1029, 3.0903, 8.6036], [4.631, 4.6833, 12.673], [4.6578, 4.6533, 15.6857], [-1.5357, 10.863, 12.6906], [6.197, 3.1172, 8.5834], [7.7344, 4.715, 12.6473], [7.7799, 4.6385, 15.6774], [1.6676, 10.8409, 12.6419], [9.2855, 3.1158, 8.6088], [3.0863, 0.0052, 5.5446], [3.1249, -0.0379, 8.6229], [-1.5627, 7.7664, 12.6501], [6.2019, -0.0137, 8.5863], [1.5537, 7.7302, 12.6581], [9.2762, -0.0273, 8.6477], [10.8114, -1.6096, 12.5955], [3.1218, 6.223, 8.6104], [4.602, 7.8032, 12.837], [4.6235, 7.7329, 15.7685], [6.2153, 6.1978, 19.7354], [6.1427, 6.393, 8.6394], [10.8524, 1.5553, 12.6529], [3.2751, 9.2596, 8.6448]]}}}}, "for reference, copper's vacancy, calculated alike": {"migration barrier, eV": {"r²SCAN": 0.81, "PBEsol": 0.82, "RPBE": 0.69}, "activation energy, with its formation, eV": {"r²SCAN": 1.96, "PBEsol": 2.07, "RPBE": 1.68}}, "doubts": ["Some of these results are doubtful; see the notes after them."], "notes_on_the_results": {"doubts": ["The potential's search left paths untried or unsettled that might be lower along c.", "Among the single defects, which set the chemical potentials: The search found other magnetic states, lower by up to 0.41 eV in r²SCAN, 0.12 eV in PBEsol and 0.20 eV in RPBE. Their energies are used, but their structures weren't relaxed again. r²SCAN tends to overstate metals' magnetism."]}, "run_times": ["r²SCAN relaxation of the crystal, and its stresses in each functional, in our DFT code (5 atoms): 214 s on 16 vCPUs (AMD EPYC).", "r²SCAN relaxation in our DFT code (125 atoms): 8 s on one H200.", "r²SCAN single point, with a search for lower electronic states, in our DFT code (125 atoms): 21 s on one H200.", "PBEsol single point, with a search for lower electronic states, in our DFT code (125 atoms): 12 s on one H200.", "RPBE single point, with a search for lower electronic states, in our DFT code (125 atoms): 12 s on one H200.", "r²SCAN vibrations in our DFT code, 2 runs (125 atoms): 12 to 13 s each on one H200.", "search for forms and paths on a learned potential (124 atoms): 5,870 s on 16 vCPUs (AMD EPYC).", "r²SCAN single points on proposed structures in our DFT code, 12 runs (124 atoms): 10 to 22 s each on one H100.", "r²SCAN relaxation in our DFT code, 15 runs (124 atoms): 9 to 13 s each on one H100.", "r²SCAN climbing-image elastic band in our DFT code, 16 runs (124 atoms): 24 to 41 s each on one H100.", "r²SCAN single point, with a search for lower electronic states, in our DFT code, 29 runs (124 atoms): 221 to 1,177 s each on 16 vCPUs (AMD EPYC, Intel Xeon).", "PBEsol single point, with a search for lower electronic states, in our DFT code, 29 runs (124 atoms): 90 to 338 s each on 16 vCPUs (AMD EPYC, Intel Xeon).", "RPBE single point, with a search for lower electronic states, in our DFT code, 29 runs (124 atoms): 95 to 508 s each on 16 vCPUs (AMD EPYC, Intel Xeon).", "r²SCAN vibrations, for some of the atoms, in our DFT code, 29 runs (124 atoms): 2,863 to 14,267 s each on 16 vCPUs (AMD EPYC, AMD EPYC 9755, AMD EPYC 9R45, Intel Xeon, Intel Xeon 6975P-C, Intel Xeon Platinum 8259CL, Intel Xeon Platinum 8488C).", "search for forms and paths on a learned potential (124 atoms): 4,461 s on 32 vCPUs (AMD EPYC).", "r²SCAN single point, with a search for lower electronic states, in our DFT code (124 atoms): 22 s on one H100.", "PBEsol single point, with a search for lower electronic states, in our DFT code (124 atoms): 18 s on one H100.", "RPBE single point, with a search for lower electronic states, in our DFT code (124 atoms): 35 s on one H100.", "r²SCAN vibrations, for some of the atoms, in our DFT code, 8 runs (124 atoms): 126 to 140 s each on one H100."]}